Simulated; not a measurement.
{"formula": "Ba3CaPt2O9", "space_group": "C2/c", "property": "orbital make-up of the electronic states", "method": {"name": "r²SCAN, with Löwdin's projections of the states", "program": "our DFT code", "known_error": "In our tests on 61 crystals, our DFT code and VASP agreed within 0.05 eV on a centre and 1 point on a share nine times in ten, but another choice of orbitals often changes a share by 10 to 60% of itself, and typically moves a centre by 0.1 eV, or by 0.3 for an early metal's d and 0.7 for a metal's p."}, "notes": ["Our DFT code projects the states on free atoms' orbitals, made orthogonal by Löwdin's method, and our own script averages over energy, so counts and shares are approximate.", "A shell's centre is the mean energy of the middle 80% of its filled states, over all its element's atoms, and its marks are the means around their 10% and 90% points. Its count includes its share of the bonds, so a formally empty shell has one too.", "What a shell has below the lowest energy that is counted, as in the 2s bands of N, O and F, is left out, so its count can be short.", "Energies are from the Fermi level, and states are counted down to −12 eV, or −17 for Ba 5p. A shell may have gaps between its marks, so its centre is a mean and needn't be a level. Weight in a distant band can pull a mark far out, and the centre too.", "Densities of states are of both spins, and are converged to about 5%, except beside narrow peaks and in dips. Those at the Fermi level are averaged over about 0.1 eV, so beside a steep edge they take in its tail.", "The rest of the states lies in shells that aren't named, such as most elements' outer s, or in no orbital, as between the atoms. Most metals' empty p shells aren't projected on, so their neighbours' counts and shares take in part of that weight.", "The empty d shells of Ba and Ca are projected on for the shares, and not for the counts.", "The d shells of Ba and Ca are wide enough to take in part of the neighbours' states, so their weight at the Fermi level can be too high.", "These states are calculated without spin–orbit coupling, which would split Ba 5p and Pt 5d.", "The remaining notes are on the crystal's structure and ground state.", "Without a U, r²SCAN can turn an insulating oxide or halide with moments into a metal.", "r²SCAN can give a metal moments that are too large, or that the real one lacks, and can choose the wrong order."], "caution": "The crystal's structure or ground state is in some doubt; see the notes after the results.", "structure": {"cell": {"a": 5.921, "b": 10.213, "c": 14.856, "beta": 92.29}, "sites": [["Ba", "4e", 0, 0.0054, 0.25], ["Ba", "8f", 0.008, 0.332, 0.586], ["Ca", "4a", 0, 0, 0], ["Pt", "8f", 0.0169, 0.3353, 0.1591], ["O", "4e", 0, 0.4849, 0.25], ["O", "8f", 0.0303, 0.1782, 0.0864], ["O", "8f", 0.2027, 0.412, 0.4252], ["O", "8f", 0.2223, 0.2612, 0.2606], ["O", "8f", 0.2345, 0.0874, 0.9027]], "relaxed_in": "r²SCAN", "starting_structure": "a guess, made by putting other elements into another crystal's structure, and relaxing or resizing it with learned potentials"}, "values": {"filled_shells": {"Ba 5p": {"electrons_per_atom": 5.9, "centre_eV": -11.49, "lower_mark_eV": -11.7, "upper_mark_eV": -10.9}, "Pt 5d": {"electrons_per_atom": 7.3, "centre_eV": -4.63, "lower_mark_eV": -6.6, "upper_mark_eV": -0.4}, "O 2p": {"electrons_per_atom": 5.1, "centre_eV": -2.78, "lower_mark_eV": -6.0, "upper_mark_eV": -0.8}}, "states_at_the_fermi_level_per_eV_per_atom": 0.44, "mean_states_per_eV_per_atom_in_ranges_from_the_fermi_level": {"−1.5 to 0 eV": 0.65, "−0.3 to 0 eV": 0.56, "0 to 0.3 eV": 0.41, "0 to 1.5 eV": 0.09}, "shares_at_the_fermi_level_percent": {"O 2p": 56, "Pt 5d": 37, "Ba 5d": 4, "Ca 3d": 1, "the rest": 3}, "states_at_the_fermi_level_per_eV_per_atom_of_its_element": {"Ba 5d": 0.083, "Ca 3d": 0.036, "Pt 5d": 1.25, "O 2p": 0.41}}, "ground_state": {"method": "r²SCAN", "program": "our DFT code", "energy_above_hull_meV_per_atom": 3, "magnetic_order": "ferromagnetic"}, "notes_on_the_results": {"notes": ["Within 1.5 eV of the Fermi level the density of states, per eV and atom and averaged over about 0.1 eV, is highest (1.02) at the lower end of that range. Within 1.5 eV of the Fermi level it is lowest (0.000) at the upper end of that range.", "The remaining notes are on the crystal's structure and ground state.", "The moments vanish in a run with spin–orbit coupling, so the magnetic order that is given may exist only without it."]}, "run_times": {"this_property": ["Our DFT code, r²SCAN single point with density of states, 2 runs (30 atoms, 147 k-points, 845-point k-mesh for the density of states, spin-polarised): 19 to 22 min each on 16 vCPUs (AMD EPYC).", "Of these, the runs added for the analysis of the shells (methods run: r²SCAN) used 5.2 vCPU-hours.", "Of these, the runs added for the analysis of the Fermi level (methods run: r²SCAN) used 5.9 vCPU-hours.", "A calculation may also rest on runs that weren't added for it."]}}